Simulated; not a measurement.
{"material": "Fm-3m Au(111) on F-43m ZnS(111)A", "family": "metals on semiconductors and insulators", "design": {"substrate": "ZnS", "film": "Au", "fit": 1}, "method": "One abrupt interface between two stoichiometric slabs in vacuum, at 0 K, with the film strained to the substrate. Indices are on the axes of each space group's standard setting. Each crystal was relaxed beforehand in r²SCAN+rVV10 in VASP. The learned potential PET-MAD ranked its faces and endings, and with D3 chose the arrangement, and but for magnetic metals and some other magnets set the film's thinning and inner displacements and each slab's far face, which DFT holds as they are. r²SCAN+rVV10 in our DFT code (PAW, 480 eV, dipole correction) relaxed up to 6 Å on each side of the interface, and the same atoms of each slab alone, for up to three pairs of endings. The values are those of the pair whose joined cell has the lowest energy in that DFT, once their unlike far faces are allowed for. The joined cells have the same atoms, and what one far face costs more than another is taken from single points of the same method, on slabs as wide as one repeat of the ending, which have those far faces, as the potential relaxed them, under the same top. Band edges are those of the unstrained bulk crystals in HSE06, plus any spin–orbit shift, lined up by the atoms' potentials in each slab's middle, and followed to the interface along any field there. The spin–orbit shifts of ZnS are from r²SCAN in VASP.", "check_against_measurements": {"summary": "The barriers were compared with published measurements on 249 pairs, whatever face was measured and with a pair's two barriers related by its measured gap, and were 0.45 eV off for electrons and 0.53 for holes (root mean square), with the largest misses on wide gaps. Their differences between two substrates under one metal beat predicting none, though for electrons only narrowly without the gaps of over 5 eV, but those between two metals on one substrate didn't: they were 0.44 eV off against 0.38, though 70% of those measured at 0.2 eV or more had the right sign. The works were compared with those of 62 pairs, mostly from liquid drops on ceramics or glass and then raised by 28% (the median by which the solid metals' calculated surface energies exceed their liquids' measured surface tensions), and were 0.76 J/m² too high on average, most of all on nitrides, SiC and diamond, and their differences were worse than predicting none (1.04 against 0.54 J/m²). The dipole is unchecked. Where two metals' barriers were calculated to differ by 0.65 eV or more, the measured difference was typically a third of that, so a ranking of metals is the calculation's, and may not hold in real contacts. The 25 electron barriers that were calculated at 0.6 eV or less, with 1.5 eV or more for holes, were 0.5 eV too low on average. About a fifth of the library was added after this comparison: most of its magnets, ordered alloys and semimetals, every crystal of over 24 atoms, and those with Pr, Nd or a noble gas. Eleven electron barriers with those metals, seven of them Cr's, were then 0.77 eV off, or 0.43 without Cr on BN, which was 2.2 eV too low. Three more were stopped unfinished.", "properties": {"electron barrier": {"bar": "missed, with an error in a change of substrate of 0.63 eV, against a bar of 0.40 and 1.31 for predicting no change", "least_change_taken_as_resolved": "0.65 eV"}, "hole barrier": {"bar": "missed, with an error in a change of substrate of 0.80 eV, against a bar of 0.40 and 1.71 for predicting no change", "least_change_taken_as_resolved": "0.8 eV"}}, "failed": {"a barrier's change between two metals on one substrate": "an error of 0.44 eV, against a bar of 0.40 and 0.38 for predicting no change", "work of separation": "an error in a change of 1.04 J/m², against a bar of 0.45 and 0.54 for predicting no change"}}, "known_limit": "Against measurements of liquid metals on crystals with a gap, this method's works of separation did worse than predicting no change. They are those of ideal, clean faces, and can be many times the measured ones, above all on diamond, SiC and nitrides. Our DFT code often warns that a k-mesh, which is shifted off Γ, lacks the crystal's symmetry. For 107 bulk crystals with that warning, the HSE06 gaps were within 0.1 eV of VASP's. Its effect on the slabs is untested.", "warnings": ["Nothing tests how far the two crystals would react in time, or whether this interface could be grown. Other faces, endings or oxygen contents can give very different values."], "caution": "Some of these results are doubtful; see the notes after them.", "substrate": {"formula": "ZnS", "space_group": "F-43m", "lattice_lengths_A": [5.37, 5.37, 5.37], "face": "(111)A", "cells_in_the_ending": 4, "outer_planes_before_relaxing": "Zn₃, S₄ at 0.8 Å", "on_the_relaxed_bare_face": "each element's outermost atom lies at a depth of 0.0 Å for Zn and 0.1 Å for S", "hse06_gap_eV": 3.4, "r2scan_rvv10_gap_without_spin_orbit_coupling_eV": 2.7, "spin_orbit_coupling_included": true, "bare_ionisation_energy_eV": 5.96, "bare_electron_affinity_eV": 2.56}, "film": {"formula": "Au", "space_group": "Fm-3m", "lattice_lengths_A": [4.112, 4.112, 4.112], "face": "(111)", "cells_in_the_ending": 1, "outer_planes_before_relaxing": "Au, Au at 2.4 Å", "note": "The lattice lengths are the unstrained crystal's, and the bare levels the strained film's.", "bare_work_function_eV": 5.31}, "fit": "7 cells of Au(111) on 4 of ZnS(111)A, with [3-1-2] along [10-1], in 50.0 Å² and 99 atoms; the film is strained by −1.3% and −1.3% in the plane and +1.8% along its normal", "values": {"electron_barrier_eV": 2.08, "hole_barrier_eV": 1.33, "work_of_separation_J_per_m2": 0.84, "shortest_distance_across_A": 2.66, "interface_dipole_eV": 0.67}, "standard_errors": {}, "definitions": {"electron_barrier_eV": "The substrate's conduction edge less the Fermi level.", "hole_barrier_eV": "The Fermi level less the substrate's valence edge.", "work_of_separation_J_per_m2": "The energy to part the interface into two relaxed slabs, with the film still strained.", "shortest_distance_across_A": "The shortest distance between an atom of the substrate and one of the film.", "interface_dipole_eV": "How far joining raises the film's levels against the substrate's, from where a common vacuum level puts them."}, "search": ["the learned potential PET-MAD, with D3's dispersion, relaxed 32 placings of 2 pairs of endings, and has a work of separation of 0.72 J/m² for this one", "ZnS(111)A is made neutral by a partly filled outer plane, and ends, before relaxing and in 4 cells of its face, in Zn₃, S₄ at 0.8 Å"], "other_endings": ["in the same DFT with ZnS ending in S, Zn₄ at 2.3 Å, which ranks 0.15 J/m² behind: electron barrier 1.95 eV, hole barrier 1.45 eV, dipole −0.17 eV and work of separation 1.06 J/m², with a bare ionisation energy of 6.93 eV for ZnS and Au–S nearest across (its joined cell's furthest atom, of Au, moved 0.82 Å; less sure, for a rearranged bare slab)"], "bonding": "shortest distance across 2.66 Å (Au–Zn, the film's atom first); contacts within 1.17 times their covalent radii and 0.7 Å of both atoms' shortest: Au–Zn 6.0 per nm² at 2.66–2.69 Å", "structure": {"cell_A": [[7.595, 0.0, 0.0], [-3.798, 6.577, 0.0], [0.0, 0.0, 50.4]], "symbols": "Zn S S S S Zn Zn Zn Zn S S S S Zn Zn Zn Zn S S S S Zn Zn Zn Zn S S S S Zn Zn Zn Zn S S S S Zn Zn Zn Zn S S S S Zn Zn Zn Zn S S S S Zn Zn Zn Zn S S S S Zn Zn Zn Au Au Au Au Au Au Au Au Au Au Au Au Au Au Au Au Au Au Au Au Au Au Au Au Au Au Au Au Au Au Au Au Au Au Au", "substrate_atoms": 64, "positions_from_the_learned_potential_A": [[-0.0, 6.57, 7.59], [0.0, 4.47, 8.42], [1.97, 1.06, 8.41], [3.8, 4.39, 8.32], [5.62, 1.06, 8.4], [2.04, 5.41, 9.3], [3.8, 2.35, 9.3], [-2.04, 5.41, 9.31], [-0.0, 2.19, 8.99], [1.91, 5.48, 11.6], [3.8, 2.2, 11.6], [-1.9, 5.48, 11.61], [-0.0, 2.19, 11.4], [0.0, 0.03, 12.32], [-1.87, 3.27, 12.32], [3.8, 0.0, 12.32], [1.87, 3.28, 12.31], [-0.0, 0.0, 14.64], [-1.9, 3.29, 14.64], [3.8, 0.0, 14.64], [1.9, 3.29, 14.64], [1.9, 1.1, 15.42], [-0.0, 4.38, 15.42], [5.7, 1.1, 15.42], [3.8, 4.38, 15.42], [1.9, 1.1, 17.74], [-0.0, 4.38, 17.74], [5.7, 1.1, 17.74], [3.8, 4.38, 17.74], [3.8, 2.19, 18.52], [1.9, 5.48, 18.52], [-0.0, 2.19, 18.52], [-1.9, 5.48, 18.52], [3.8, 2.19, 20.84], [1.9, 5.48, 20.84], [-0.0, 2.19, 20.84], [-1.9, 5.48, 20.84], [-1.9, 3.29, 21.62], [-0.0, 0.0, 21.62], [1.9, 3.29, 21.62], [3.8, 0.0, 21.62], [-1.9, 3.29, 23.94], [-0.0, 0.0, 23.94], [1.9, 3.29, 23.94], [3.8, 0.0, 23.94], [-0.0, 4.38, 24.72], [1.9, 1.1, 24.72], [3.8, 4.38, 24.72], [5.7, 1.1, 24.72], [0.01, 4.38, 27.06], [1.89, 1.09, 27.03], [3.8, 4.39, 27.03], [5.7, 1.08, 27.03], [1.91, 5.48, 27.85], [3.79, 2.19, 27.74], [-1.9, 5.49, 27.83], [-0.01, 2.17, 27.85], [2.04, 5.56, 30.18], [3.79, 2.19, 30.07], [-2.04, 5.56, 30.16], [-0.0, 2.03, 30.18], [-1.82, 3.34, 30.5], [-0.0, 6.46, 30.58], [1.8, 3.35, 30.59], [1.34, 5.62, 42.81], [4.59, 0.61, 40.33], [-0.29, 5.93, 37.91], [1.34, 5.6, 35.52], [4.58, 0.58, 33.09], [-1.37, 4.68, 42.81], [-1.92, 6.25, 40.33], [4.59, 5.0, 37.91], [-1.38, 4.69, 35.51], [-1.93, 6.21, 33.0], [0.8, 2.8, 42.81], [0.25, 4.37, 40.33], [-0.84, 3.12, 37.91], [0.77, 2.78, 35.51], [0.25, 4.34, 33.07], [3.51, 3.74, 42.81], [2.97, 5.31, 40.33], [1.88, 4.06, 37.91], [3.5, 3.74, 35.52], [2.95, 5.28, 33.02], [5.68, 1.86, 42.81], [5.14, 3.43, 40.33], [4.05, 2.18, 37.91], [5.68, 1.84, 35.51], [5.12, 3.4, 33.1], [-3.54, 6.56, 42.81], [-0.29, 1.55, 40.33], [6.22, 0.3, 37.91], [-3.55, 6.55, 35.43], [-0.3, 1.51, 32.99], [2.97, 0.92, 42.81], [2.42, 2.49, 40.33], [1.33, 1.24, 37.91], [2.95, 0.91, 35.51], [2.41, 2.46, 33.09]], "relaxed_positions_A": [[-0.0, 6.57, 7.59], [0.0, 4.47, 8.42], [1.97, 1.06, 8.41], [3.8, 4.39, 8.32], [5.62, 1.06, 8.4], [2.04, 5.41, 9.3], [3.8, 2.35, 9.3], [-2.04, 5.41, 9.31], [-0.0, 2.19, 8.99], [1.91, 5.48, 11.6], [3.8, 2.2, 11.6], [-1.9, 5.48, 11.61], [-0.0, 2.19, 11.4], [0.0, 0.03, 12.32], [-1.87, 3.27, 12.32], [3.8, 0.0, 12.32], [1.87, 3.28, 12.31], [0.0, 0.0, 14.64], [-1.9, 3.29, 14.64], [3.8, 0.0, 14.64], [1.9, 3.29, 14.64], [1.9, 1.1, 15.42], [0.0, 4.38, 15.42], [5.7, 1.1, 15.42], [3.8, 4.38, 15.42], [1.9, 1.1, 17.74], [0.0, 4.38, 17.74], [5.7, 1.1, 17.74], [3.8, 4.38, 17.74], [3.8, 2.19, 18.52], [1.9, 5.48, 18.52], [0.0, 2.19, 18.52], [-1.9, 5.48, 18.52], [3.8, 2.19, 20.84], [1.9, 5.48, 20.84], [0.0, 2.19, 20.84], [-1.9, 5.48, 20.84], [-1.9, 3.29, 21.62], [0.0, 0.0, 21.62], [1.9, 3.29, 21.62], [3.8, 0.0, 21.62], [-1.9, 3.29, 23.94], [0.0, 0.0, 23.94], [1.9, 3.29, 23.94], [3.8, 0.0, 23.94], [0.0, 4.38, 24.72], [1.9, 1.1, 24.72], [3.8, 4.38, 24.72], [5.7, 1.1, 24.72], [0.01, 4.38, 27.07], [1.89, 1.1, 27.03], [3.81, 4.39, 27.04], [5.7, 1.08, 27.04], [1.92, 5.47, 27.85], [3.8, 2.19, 27.75], [-1.89, 5.5, 27.84], [-0.01, 2.17, 27.85], [2.05, 5.54, 30.17], [3.78, 2.19, 30.07], [-2.0, 5.58, 30.17], [-0.03, 2.05, 30.18], [-1.83, 3.36, 30.55], [0.03, 6.48, 30.62], [1.79, 3.33, 30.63], [1.33, 5.57, 42.77], [4.58, 0.56, 40.29], [-0.31, 5.88, 37.87], [1.33, 5.59, 35.5], [4.58, 0.6, 33.11], [-1.38, 4.63, 42.77], [-1.93, 6.19, 40.29], [4.58, 4.94, 37.87], [-1.39, 4.67, 35.5], [-1.92, 6.24, 32.98], [0.78, 2.75, 42.77], [0.24, 4.31, 40.29], [-0.85, 3.06, 37.87], [0.76, 2.77, 35.49], [0.25, 4.35, 33.06], [3.5, 3.69, 42.77], [2.95, 5.25, 40.29], [1.86, 4.0, 37.87], [3.49, 3.73, 35.5], [2.96, 5.3, 32.99], [5.67, 1.81, 42.77], [5.12, 3.37, 40.29], [4.03, 2.12, 37.87], [5.67, 1.83, 35.5], [5.14, 3.42, 33.13], [-3.56, 6.51, 42.77], [-0.3, 1.5, 40.29], [6.2, 0.24, 37.87], [-3.56, 6.54, 35.41], [-0.31, 1.53, 32.97], [2.96, 0.87, 42.77], [2.41, 2.44, 40.29], [1.32, 1.18, 37.87], [2.93, 0.89, 35.49], [2.41, 2.49, 33.11]], "largest_force_eV_per_A": 0.012}, "notes_on_the_results": {"warnings": ["ZnS's bare levels, and so the dipole, are those of its partly filled plane, and may be far from a real surface's. So may the line-up, where the crystals hardly bond.", "The comparison with measurements ranked the pairs of endings by their works of separation less the learned potential's costs of cutting their faces, and wasn't repeated with this ranking."]}, "run_times": ["structure search with the learned potential PET-MAD and D3 (99 atoms): 191 s on 16 vCPUs (AMD EPYC).", "r²SCAN+rVV10 potentials and edges of a bulk crystal in our DFT code (2 atoms): 4 s on 16 vCPUs (AMD EPYC).", "HSE06 band edges of a bulk crystal in our DFT code (2 atoms): 9 s on 16 vCPUs (Intel Xeon).", "r²SCAN+rVV10 relaxation of a slab in our DFT code, 5 runs (35 to 99 atoms): 54 to 524 s each on 16 vCPUs (AMD EPYC, Intel Xeon).", "r²SCAN+rVV10 single point of a slab in our DFT code, 2 runs (99 atoms): 159 to 348 s each on 60 vCPUs (AMD EPYC, Intel Xeon).", "r²SCAN+rVV10 single point of a slab in our DFT code, 3 runs (35 to 64 atoms): 75 to 108 s each on 16 vCPUs (AMD EPYC, Intel Xeon).", "r²SCAN+rVV10 single points of two or three slabs that differ in their far faces, for the ranking, in our DFT code (64 to 72 atoms): 327 s on 16 vCPUs (Intel Xeon).", "HSE06 band edges of ZnS, at listed points and over the zone, in our DFT code (2 atoms): 8 s on 16 vCPUs (AMD EPYC)."]}